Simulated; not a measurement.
{"formula": "Fr3PaTe4", "space_group": "Cmmm", "property": "orbital make-up of the electronic states", "method": {"name": "r²SCAN+rVV10, with Löwdin's projections of the states", "program": "our DFT code", "known_error": "In our tests on 61 crystals, our DFT code and VASP agreed within 0.05 eV on a centre and 1 point on a share nine times in ten, but another choice of orbitals often changes a share by 10 to 60% of itself, and typically moves a centre by 0.1 eV, or by 0.3 for an early metal's d and 0.7 for a metal's p."}, "notes": ["Our DFT code projects the states on free atoms' orbitals, made orthogonal by Löwdin's method, and our own script averages over energy, so counts and shares are approximate.", "A shell's centre is the mean energy of the middle 80% of its filled states, over all its element's atoms, and its marks are the means around their 10% and 90% points. Its count includes its share of the bonds, so a formally empty shell has one too.", "Energies are from the valence-band top, and states are counted down to −12 eV, or −17 for Pa 6d, Te 5s and Te 5p. A shell may have gaps between its marks, so its centre is a mean and needn't be a level. Weight in a distant band can pull a mark far out, and the centre too.", "In reality the 5f states of Pa are much changed by spin–orbit coupling and by correlation, which are left out, so their figures are only a rough guide.", "The shares of the highest filled and the lowest empty state are means over any states that are degenerate with them. Those within 0.3 eV can differ, since a flatter band nearby can outweigh that state.", "The rest of the states lies in shells that aren't named, such as most elements' outer s, or in no orbital, as between the atoms. Most metals' empty p shells aren't projected on, so their neighbours' counts and shares take in part of that weight.", "The d shell of Pa is wide enough to take in part of the neighbours' states, so its weight in the filled states can be too high.", "These states are calculated without spin–orbit coupling, which would split Te 5p, and could mix or swap the make-up of the band edges.", "The remaining notes are on the crystal's structure and ground state.", "Nearly all the compounds of Fr from which the hull is built are copies of like elements' compounds, so a missing competing phase is likelier than usual.", "Few compounds of Pa have been made, so a missing competing phase is likelier than usual.", "The ground state's two gaps alone don't show whether spin–orbit coupling has inverted the bands.", "Without spin–orbit coupling, a narrow gap in r²SCAN+rVV10 of a compound of Sb, Te, Hg or Tl can be too wide as well as too narrow.", "With spin–orbit coupling a gap in r²SCAN+rVV10 is usually too narrow, unless the bands are inverted, so it needn't be nearer the real one than the gap without."], "structure": {"cell": {"a": 10.972, "b": 14.93, "c": 4.729}, "sites": [["Fr", "2a", 0, 0, 0], ["Fr", "4f", 0.25, 0.25, 0.5], ["Pa", "2b", 0.5, 0, 0], ["Te", "4h", 0.314, 0, 0.5], ["Te", "4i", 0, 0.3052, 0]], "relaxed_in": "r²SCAN+rVV10", "starting_structure": "a guess, made by putting other elements into another crystal's structure, with its cell estimated from like compounds, by learned potentials and a fit to DFT's volumes"}, "values": {"filled_shells": {"Pa 6d": {"electrons_per_atom": 2.8, "centre_eV": null, "lower_mark_eV": null, "upper_mark_eV": -1.2}, "Pa 5f": {"electrons_per_atom": 1.7, "centre_eV": -0.95, "lower_mark_eV": -1.8, "upper_mark_eV": -0.5}, "Te 5s": {"electrons_per_atom": 1.7, "centre_eV": -10.08, "lower_mark_eV": -10.5, "upper_mark_eV": -8.9}, "Te 5p": {"electrons_per_atom": 4.7, "centre_eV": -1.45, "lower_mark_eV": -2.6, "upper_mark_eV": -0.5}}, "shares_within_0.3_eV_of_the_valence_band_top_percent": {"Te 5p": 90, "Pa 5f": 4, "Pa 6d": 1, "the rest": 5}, "shares_within_0.3_eV_of_the_conduction_band_bottom_percent": {"Pa 5f": 94, "Te 5p": 2, "Pa 6d": 2, "the rest": 2}, "shares_of_the_highest_filled_state_percent": {"Te 5p": 96, "the rest": 4}, "shares_of_the_lowest_empty_state_percent": {"Pa 5f": 97, "Te 5p": 1, "the rest": 2}}, "ground_state": {"method": "r²SCAN+rVV10", "program": "our DFT code", "energy_above_hull_meV_per_atom": 26, "magnetic_order": "none"}, "notes_on_the_results": {"notes": ["Part of Pa 6d lies far down, among the s bands, which pull its lower mark down to −10.1 eV, and can pull its centre too, which comes out at −2.98 eV, so neither is given as a value."]}, "run_times": {"this_property": ["Our DFT code, r²SCAN+rVV10 single point with density of states (8 atoms, 96 k-points, 588-point k-mesh for the density of states): 48 s on 16 vCPUs (Intel Xeon)."]}}